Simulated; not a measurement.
{"formula": "Sr5In5Si", "space_group": "P-6m2", "property": "plasma frequency and Fermi velocity", "method": {"name": "r²SCAN", "program": "The DFT code and BoltzTraP2 26.3.1", "known_error": "In our tests on 28 metals, its plasma frequencies missed the measured ones by 13% in the median and were mostly too high, most of all in the magnets Fe and FeSn, at 1.7 and 2.6 times the measured."}, "notes": ["BoltzTraP2 interpolated the bands from 364 irreducible k-points. The sums over the Fermi surface are at 300 K, without spin–orbit coupling. The plasma frequency is Drude's, unscreened. All electrons are taken to have one mean free path λ, which isn't calculated. Correlations that make electrons heavier are left out."], "values": {"plasma_frequency_eV": 2.19, "rms_fermi_velocity_1e5_m_per_s": 3.59, "resistivity_times_mean_free_path_1e-16_ohm_m2": 40.6, "lowest_plasma_frequency_eV": 1.75, "highest_plasma_frequency_eV": 2.37, "resistivity_times_mean_free_path_along_best_axis_1e-16_ohm_m2": 35.2, "resistivity_times_mean_free_path_along_worst_axis_1e-16_ohm_m2": 58.8}, "structure": {"cell": {"a": 6.016, "c": 11.193}, "sites": [["Sr", "1a", 0, 0, 0], ["Sr", "2h", "1/3", "2/3", 0.312], ["Sr", "2i", "2/3", "1/3", 0.1853], ["In", "2g", 0, 0, 0.287], ["In", "3k", 0.8279, 0.1721, 0.5], ["Si", "1c", "1/3", "2/3", 0]], "relaxed_in": "r²SCAN", "starting_structure": "a guess, made by putting other elements into a known structure and scaling its cell"}, "ground_state": {"method": "r²SCAN", "program": "dft", "energy_above_hull_meV_per_atom": 145, "magnetic_order": "none"}, "notes_on_the_results": {"notes": ["The plasma frequency is 2.37 eV in the ab plane and 1.75 along c, with a root mean square of 2.19. On their own k-mesh, these sums have 0.45 states per eV and atom at the Fermi level.", "The resistivity times λ is 35.2 × 10⁻¹⁶ Ω m² in the ab plane and 58.8 along c, with a harmonic mean of 40.6."]}, "run_times": {"this_property": ["r²SCAN single point with band energies (11 atoms, 196 k-points, bands at 30 k-points): 30 s on 4 vCPUs (AMD EPYC).", "r²SCAN single point with band energies, 6 runs (11 atoms, 196 k-points): from 16 s (bands at 135 k-points) to 1.8 min (bands at 320 k-points) on 16 vCPUs, summing to 4.5 min.", "BoltzTraP2, band interpolation and Boltzmann transport, 4 runs (11 atoms, 6 bands): from 3 s (30 irreducible k-points) to 5 s (364 irreducible k-points) on 4 vCPUs (AMD EPYC), summing to 15 s.", "Together these used 74 vCPU-minutes."]}}